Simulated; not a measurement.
{"formula": "Ca2GdTaO6", "space_group": "Pc", "property": "Bader charges", "method": {"name": "r²SCAN, with Bader's analysis of the density", "program": "our DFT code", "known_error": "In our tests on over 100 crystals, our DFT code's and VASP's mean charges of an element differed by 0.01 e in the median, and by about 0.3 e at most, in perchlorates, where our DFT code's match a calculation with all the electrons."}, "notes": ["A Bader charge is not an oxidation state: in a salt it's usually smaller, and in an alloy it also counts how the atoms share the space.", "Our own script averages the atoms' charges, and gives any maximum of the density on a bond between two like atoms of a non-metal or metalloid to those atoms.", "The values leave out spin–orbit coupling.", "The remaining notes are on the crystal's structure and ground state.", "In a wide-gap oxide of Ti, V, Nb, Ta, Mo or W, the gap in r²SCAN is typically 0 to 15% below the measured edge of absorption, by our tests.", "r²SCAN can choose the wrong magnetic order, or give one to a crystal that really has none."], "caution": "The crystal's structure or ground state is in some doubt; see the notes after the results.", "structure": {"cell": {"a": 5.559, "b": 5.859, "c": 9.767, "beta": 124.21}, "sites": [["Ca", "2a", 0, 0.1966, 0], ["Ca", "2a", 0.2297, 0.245, 0.7458], ["Gd", "2a", 0.454, 0.3129, 0.4878], ["Ta", "2a", 0.7305, 0.246, 0.2459], ["O", "2a", 0.0863, 0.0756, 0.3067], ["O", "2a", 0.3915, 0.4276, 0.1957], ["O", "2a", 0.4989, 0.0436, 0.6716], ["O", "2a", 0.6214, 0.3119, 0.0183], ["O", "2a", 0.8259, 0.188, 0.4751], ["O", "2a", 0.9886, 0.477, 0.8251]], "relaxed_in": "r²SCAN", "starting_structure": "a guess, made by putting other elements into another crystal's structure, and relaxing or resizing it with learned potentials"}, "values": {"mean_charges_e": {"Ca": 1.59, "Gd": 2.15, "Ta": 3.0, "O": -1.39}, "mean_basin_volumes_Å3": {"Ca": 11.6, "Gd": 14.7, "Ta": 8.9, "O": 14.1}}, "ground_state": {"method": "r²SCAN", "program": "our DFT code", "energy_above_hull_meV_per_atom": 4, "magnetic_order": "ferromagnetic", "kind_of_order_is_decided_in_this_method": false}, "notes_on_the_results": {"notes": ["The remaining notes are on the crystal's structure and ground state.", "Learned potentials relaxed some other structures of this formula and put them higher, and DFT didn't calculate them, so one may still be lower.", "The magnetic order is undecided, since the lowest states are too close to rank with confidence.", "The gap depends on the order: in r²SCAN and on the same k-points, another state, with opposed spins and no net moment, has a gap that is 0.11 eV wider."]}, "run_times": {"this_property": ["Our DFT code, r²SCAN single point with Bader charges (20 atoms, 150 k-points, spin-polarised): 2.1 min on 16 vCPUs (Intel Xeon)."]}}